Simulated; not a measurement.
{"formula": "KNa3RuO5", "space_group": "C2/m", "property": "effective masses", "method": {"name": "r²SCAN without spin–orbit coupling or phonons, as the bare bands' conductivity masses, averaged over each edge's carriers at 300 K", "program": "The DFT code and BoltzTraP2 26.3.1"}, "notes": ["A carrier's mass is the harmonic mean over directions.", "The distance to the next band is the least at one k-point, among the states within 0.1 eV of the edge.", "The moments are held in their order, which a real crystal may have lost at 300 K. Another order, even of nearly the same energy, can halve or double a heavy mass.", "Values are capped at 50 mₑ. A heavier mass is only rough, and the interpolation's noise can make it far too light.", "The remaining notes are on the crystal's structure and ground state.", "r²SCAN can choose the wrong magnetic order, or give one to a crystal that really has none."], "caution": "Some of these results are doubtful; see the notes after them.", "structure": {"cell": {"a": 8.931, "b": 7.393, "c": 9.002, "beta": 104}, "sites": [["K", "4g", 0, 0.2492, 0], ["Na", "4i", 0.31, 0, 0.2248], ["Na", "8j", 0.0962, 0.2441, 0.3849], ["Ru", "4i", 0.1915, 0, 0.7587], ["O", "4i", 0.025, 0, 0.238], ["O", "4i", 0.2452, 0, 0.9631], ["O", "4i", 0.4074, 0, 0.7523], ["O", "8j", 0.1645, 0.215, 0.6556]], "relaxed_in": "r²SCAN", "starting_structure": "a guess, made by putting other elements into another crystal's structure, and relaxing or resizing it with learned potentials"}, "values": {"electron_mass_mₑ": 21, "electron_masses_by_direction_mₑ": {"along a": 12, "along b": 19, "normal to the ab plane": "over 50"}, "electron_density_of_states_mass_mₑ": 19, "effective_density_of_conduction_states_at_300_K_per_cm3": 2.1e+21, "distance_to_the_next_conduction_band_of_its_spin_eV": 0.0, "hole_mass_mₑ": 27, "hole_masses_by_direction_mₑ": {"along b": 11, "at 2° from a": 43, "at 2° from the normal to the ab plane": "over 50"}, "hole_density_of_states_mass_mₑ": 13, "effective_density_of_valence_states_at_300_K_per_cm3": 1.1e+21, "distance_to_the_next_valence_band_of_its_spin_eV": 0.0}, "ground_state": {"method": "r²SCAN", "program": "dft", "energy_above_hull_meV_per_atom": 0, "magnetic_order": "antiferromagnetic"}, "notes_on_the_results": {"notes": ["Electrons: 12.2 mₑ along a, 19.0 along b and 100 normal to the ab plane, with a harmonic mean of 20.9. Their density-of-states mass, with all bands and valleys, is 18.9 mₑ. At the edge's own wavevector, the next band of its spin lies 0.02 eV higher. Among the states within 0.1 eV of the edge, that vertical distance falls to zero.", "Holes: 11.4 mₑ along b, 42.8 at 2° from a and 550 at 2° from the normal to the ab plane, with a harmonic mean of 26.7. Their density-of-states mass, with all bands and valleys, is 12.6 mₑ. At the edge's own wavevector, the next band of its spin lies 0.17 eV lower. Among the states within 0.1 eV of the edge, that vertical distance falls to zero.", "The gap of these bands, 1.30 eV, is well under HSE06's, 2.63, so their edges may be other states than the real ones, or have other shapes.", "The magnetic cell is twice as large as the crystal's primitive cell. That folds the bands, so the next band can be the same one, brought from another wavevector.", "The remaining notes are on the crystal's structure and ground state.", "Without a U, the gap in r²SCAN of a compound with moments on an open d shell can be several times too narrow.", "The ground state leaves out spin–orbit coupling, which is strong on Ru, and can change or remove the moments, and with them the order and any gap."], "on_the_method": {"known_error": "We have no test on magnets or on bands as narrow as its electrons' and holes', whose masses depend strongly on the functional, and whose real carriers often hop as small polarons."}}, "run_times": {"this_property": ["r²SCAN single point with band energies, 5 runs (40 atoms, 72 k-points, spin-polarised): from 38 s (bands at 32 k-points) to 7.3 min (bands at 320 k-points) on 16 vCPUs (Intel Xeon), summing to 18 min.", "BoltzTraP2, band interpolation and Boltzmann transport (40 atoms, 20 bands, 174 irreducible k-points): 6 s on 4 vCPUs (AMD EPYC).", "Together these used 4.7 vCPU-hours."]}}